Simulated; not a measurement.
{"formula": "Ba3As2O", "space_group": "Pbam", "property": "orbital make-up of the electronic states", "method": {"name": "r²SCAN+rVV10, with Löwdin's projections of the states", "program": "our DFT code", "known_error": "In our tests on 61 crystals, our DFT code and VASP agreed within 0.05 eV on a centre and 1 point on a share nine times in ten, but another choice of orbitals often changes a share by 10 to 60% of itself, and typically moves a centre by 0.1 eV, or by 0.3 for an early metal's d and 0.7 for a metal's p."}, "notes": ["Our DFT code projects the states on free atoms' orbitals, made orthogonal by Löwdin's method, and our own script averages over energy, so counts and shares are approximate.", "A shell's centre is the mean energy of the middle 80% of its filled states, over all its element's atoms, and its marks are the means around their 10% and 90% points. Its count includes its share of the bonds, so a formally empty shell has one too.", "What a shell has below the lowest energy that is counted, as in the 2s bands of N, O and F, is left out, so its count can be short.", "Energies are from the valence-band top, and states are counted down to −12 eV, or −17 for Ba 5p and As 4s. A shell may have gaps between its marks, so its centre is a mean and needn't be a level. Weight in a distant band can pull a mark far out, and the centre too.", "The shares of the highest filled and the lowest empty state are means over any states that are degenerate with them. Those within 0.3 eV can differ, since a flatter band nearby can outweigh that state.", "The rest of the states lies in shells that aren't named, such as most elements' outer s, or in no orbital, as between the atoms. Most metals' empty p shells aren't projected on, so their neighbours' counts and shares take in part of that weight.", "The empty d shell of Ba is projected on for the shares, and not for the counts.", "The d shell of Ba is wide enough to take in part of the neighbours' states, so its weight in the filled states can be too high.", "These states are calculated without spin–orbit coupling, which would split Ba 5p."], "caution": "The crystal's structure or ground state is in some doubt; see the notes after the results.", "structure": {"cell": {"a": 11.675, "b": 11.767, "c": 5.001}, "sites": [["Ba", "4g", 0.0178, 0.1754, 0], ["Ba", "4g", 0.1798, 0.5063, 0], ["Ba", "4h", 0.2415, 0.7453, 0.5], ["As", "4h", 0.0131, 0.3953, 0.5], ["As", "4h", 0.1054, 0.9887, 0.5], ["O", "4g", 0.2359, 0.2099, 0]], "relaxed_in": "r²SCAN+rVV10", "starting_structure": "a guess, made by putting other elements into another crystal's structure, and relaxing or resizing it with learned potentials"}, "values": {"filled_shells": {"Ba 5p": {"electrons_per_atom": 5.9, "centre_eV": -13.32, "lower_mark_eV": -13.9, "upper_mark_eV": -12.3}, "As 4s": {"electrons_per_atom": 1.8, "centre_eV": -10.04, "lower_mark_eV": -12.3, "upper_mark_eV": -8.4}, "As 4p": {"electrons_per_atom": 4.4, "centre_eV": -2.01, "lower_mark_eV": -3.6, "upper_mark_eV": -0.6}, "O 2p": {"electrons_per_atom": 5.3, "centre_eV": -2.76, "lower_mark_eV": -3.3, "upper_mark_eV": -2.1}}, "shares_within_0.3_eV_of_the_valence_band_top_percent": {"As 4p": 78, "Ba 5d": 14, "O 2p": 2, "the rest": 6}, "shares_within_0.3_eV_of_the_conduction_band_bottom_percent": {"Ba 5d": 62, "As 4p": 24, "As 4s": 5, "the rest": 9}, "shares_of_the_highest_filled_state_percent": {"As 4p": 85, "Ba 5d": 8, "O 2p": 2, "the rest": 5}, "shares_of_the_lowest_empty_state_percent": {"Ba 5d": 65, "As 4p": 20, "As 4s": 5, "O 2p": 1, "the rest": 10}}, "ground_state": {"method": "r²SCAN+rVV10", "program": "our DFT code", "energy_above_hull_meV_per_atom": 0, "magnetic_order": "none"}, "notes_on_the_results": {"notes": ["The highest energy at which Ba 5p holds most of the states is −11.93 eV, and the next band begins 0.30 eV above that.", "The remaining notes are on the crystal's structure and ground state.", "At its size, the gap in r²SCAN+rVV10 is typically 20 to 40% too narrow, by our tests, and can be under half the real one."]}, "run_times": {"this_property": ["Our DFT code, r²SCAN+rVV10 single point with density of states, 2 runs (24 atoms, 54 k-points, 275-point k-mesh for the density of states): 78 to 83 s each on 16 vCPUs (AMD EPYC).", "Of these, the runs added for the analysis of the shells (methods run: r²SCAN+rVV10) used 21 vCPU-minutes.", "Of these, the runs added for the analysis of the band edges (methods run: r²SCAN+rVV10) used 22 vCPU-minutes.", "A calculation may also rest on runs that weren't added for it."]}}